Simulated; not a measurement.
{"material": "Pnma LaYO₃(100) on C2/c Ba₂ZnO₃(001)", "family": "junctions of semiconductors and insulators", "design": {"substrate": "Ba2ZnO3", "film": "LaYO3", "fit": 1}, "method": "One abrupt interface between two stoichiometric slabs in vacuum, at 0 K, with the film strained to the substrate. Indices are on the axes of each space group's standard setting. Each crystal was relaxed beforehand in r²SCAN+rVV10 in VASP. The learned potential PET-MAD ranked its faces and endings, and with D3 chose the arrangement, and but for magnetic metals and some other magnets set the film's thinning and inner displacements and each slab's far face, which DFT holds as they are. r²SCAN+rVV10 in our DFT code (PAW, 480 eV, dipole correction) relaxed up to 6 Å on each side of the interface, and the same atoms of each slab alone, for up to three pairs of endings. The values are those of the pair with the highest work of separation less the cost of its two cuts, which is the potential's less what the bare slabs gain in DFT. Band edges are those of the unstrained bulk crystals in HSE06, plus any spin–orbit shift from r²SCAN in VASP, lined up by the atoms' potentials in each slab's middle, and followed to the interface along any field there.", "check_against_measurements": {"summary": "The valence offsets were compared with published measurements on 103 pairs, whatever face was measured, and the conduction offsets on 40, many of them derived from measured gaps. They were 0.91 and 0.93 eV off (root mean square). Half of the valence offsets were within 0.38 eV, but 19 missed by over 1 eV, and the worst by 3.9 eV. Sorted afterwards, those with a face that is said to be made neutral by a partly filled plane, or with a warning of a field, did no better than predicting no change, and those with a gap of over 6 eV were about 1.2 eV off. The work and the dipole are unchecked. About a fifth of the library was added after this comparison: most of its magnets, ordered alloys and semimetals, every crystal of over 24 atoms, and those with Pr, Nd or a noble gas.", "properties": {"valence offset": {"bar": "missed, with a mean error in a change of 0.92 eV, against a bar of 0.35 and 1.76 for predicting no change", "least_change_taken_as_resolved": "0.95 eV"}, "conduction offset": {"bar": "missed, with a mean error in a change of 0.70 eV, against a bar of 0.35 and 1.42 for predicting no change", "least_change_taken_as_resolved": "0.95 eV"}}}, "known_limit": "Our DFT code often warns that a k-mesh, which is shifted off Γ, lacks the crystal's symmetry. For 107 bulk crystals with that warning, the HSE06 gaps were within 0.1 eV of VASP's. Its effect on the slabs is untested.", "warnings": ["Nothing tests how far the two crystals would react in time, or whether this interface could be grown. Other faces, endings or oxygen contents can give very different values."], "caution": "Some of these results are doubtful; see the notes after them.", "substrate": {"formula": "Ba2ZnO3", "space_group": "C2/c", "lattice_lengths_A": [5.803, 11.328, 12.557], "face": "(001)", "cells_in_the_ending": 1, "outer_planes_before_relaxing": "O, Ba at 0.5 Å, BaO at 1.4 Å, Zn at 1.6 Å", "on_the_relaxed_bare_face": "each element's outermost atom lies at a depth of 0.0 Å for O, 0.3 Å for Ba and 1.3 Å for Zn", "hse06_gap_eV": 4.47, "r2scan_rvv10_gap_without_spin_orbit_coupling_eV": 3.44, "spin_orbit_coupling_included": true, "bare_ionisation_energy_eV": 5.2, "bare_electron_affinity_eV": 0.73}, "film": {"formula": "LaYO3", "space_group": "Pnma", "lattice_lengths_A": [6.075, 8.487, 5.868], "face": "(100)", "cells_in_the_ending": 1, "outer_planes_before_relaxing": "O₂, LaO at 0.8 Å, Y₂ at 1.2 Å, LaO at 1.5 Å", "on_the_relaxed_bare_face": "each element's outermost atom lies at a depth of 0.0 Å for O, 0.6 Å for La and 0.8 Å for Y", "note": "The lattice lengths are the unstrained crystal's, and the bare levels the strained film's.", "hse06_gap_eV": 6.36, "r2scan_rvv10_gap_without_spin_orbit_coupling_eV": 4.99, "spin_orbit_coupling_included": true, "bare_ionisation_energy_eV": 6.5, "bare_electron_affinity_eV": 0.14}, "fit": "2 cells of LaYO₃(100) on 3 of Ba₂ZnO₃(001), with [01-1] along [310], in 98.6 Å² and 228 atoms; the film is strained by +2.6% and −3.5% in the plane and +0.6% along its normal", "values": {"valence_offset_eV": 0.04, "conduction_offset_eV": 1.92, "work_of_separation_J_per_m2": 1.21, "shortest_distance_across_A": 2.33, "interface_dipole_eV": 1.33, "alignment": "between types I and II, as the two valence edges are nearly level"}, "standard_errors": {}, "definitions": {"valence_offset_eV": "The film's valence edge less the substrate's.", "conduction_offset_eV": "The film's conduction edge less the substrate's.", "work_of_separation_J_per_m2": "The energy to part the interface into two relaxed slabs, with the film still strained.", "shortest_distance_across_A": "The shortest distance between an atom of the substrate and one of the film.", "interface_dipole_eV": "How far joining raises the film's levels against the substrate's, from where a common vacuum level puts them."}, "search": ["the learned potential PET-MAD, with D3's dispersion, relaxed 32 placings, and has a work of separation of 1.32 J/m² for this one", "Ba₂ZnO₃ ends, before relaxing and in one cell of its face, in O, Ba at 0.5 Å, BaO at 1.4 Å, Zn at 1.6 Å", "LaYO₃ ends, before relaxing and in one cell of its face, in O₂, LaO at 0.8 Å, Y₂ at 1.2 Å, LaO at 1.5 Å"], "other_endings": [], "bonding": "shortest distance across 2.33 Å (Y–O, the film's atom first); contacts within 1.17 times their covalent radii and 0.7 Å of both atoms' shortest: Y–O 3.0 per nm² at 2.33–2.83 Å, La–O 4.1 per nm² at 2.41–2.98 Å, O–Ba 7.1 per nm² at 2.52–3.11 Å, La–Zn 2.0 per nm² at 3.10–3.67 Å, Y–Ba 2.0 per nm² at 3.30–3.38 Å, La–Ba 1.0 per nm² at 3.62 Å", "structure": {"cell_A": [[8.704, 5.664, 0.0], [-8.704, 5.664, 0.0], [0.0, 0.0, 50.4]], "symbols": "O Ba O Ba Zn O O Zn Ba O Ba O O Ba O Ba Zn O O Zn Ba O Ba O O Ba O Ba Zn O O Zn Ba O Ba O O Ba O Ba Zn O O Zn Ba O Ba O O Ba O Ba Zn O O Zn Ba O Ba O O Ba O Ba Zn O O Zn Ba O Ba O O Ba O Ba Zn O O Zn Ba O Ba O O Ba O Ba Zn O O Zn Ba O Ba O O Ba O Ba Zn O O Zn Ba O Ba O O O O La Y Y La O O O O O O La Y Y La O O O O O O La Y Y La O O O O O O La Y Y La O O O O O O La Y Y La O O O O O O La Y Y La O O O O O O La Y Y La O O O O O O La Y Y La O O O O O O La Y Y La O O O O O O La Y Y La O O O O O O La Y Y La O O O O O O La Y Y La O O O", "substrate_atoms": 108, "positions_from_the_learned_potential_A": [[-5.1, 4.36, 7.2], [0.28, 9.94, 7.52], [0.01, 7.61, 8.36], [3.23, 7.99, 8.58], [0.35, 5.69, 8.53], [2.01, 5.61, 9.66], [-6.74, 4.57, 9.69], [-2.2, 5.65, 10.78], [0.68, 7.97, 10.96], [3.86, 7.58, 11.18], [-5.11, 4.48, 11.88], [0.54, 10.21, 12.42], [0.85, 6.78, 13.28], [-2.2, 6.84, 13.79], [-5.4, 3.73, 14.52], [0.7, 9.0, 14.76], [-5.11, 5.64, 14.9], [-3.47, 5.63, 15.98], [-0.57, 6.74, 15.98], [-7.63, 5.64, 17.07], [-4.74, 3.34, 17.2], [1.36, 9.39, 17.45], [1.06, 6.84, 18.17], [-1.98, 6.78, 18.69], [-4.58, 4.55, 19.55], [1.08, 10.1, 20.07], [0.8, 7.61, 20.74], [3.96, 7.95, 21.04], [1.09, 5.75, 21.18], [2.73, 5.82, 22.32], [-5.97, 4.52, 22.38], [-1.45, 5.79, 23.43], [1.31, 8.05, 24.03], [-1.42, 7.72, 23.56], [-4.17, 4.13, 24.36], [0.84, 10.43, 24.9], [6.51, 4.36, 7.2], [3.18, 4.28, 7.52], [2.92, 1.95, 8.36], [-2.57, 7.99, 8.58], [-5.45, 5.69, 8.53], [-3.8, 5.61, 9.66], [4.86, 4.57, 9.69], [-8.0, 5.65, 10.78], [-5.12, 7.97, 10.96], [-1.95, 7.58, 11.18], [6.49, 4.48, 11.88], [3.44, 4.55, 12.42], [-4.96, 6.78, 13.28], [0.7, 1.18, 13.79], [-2.5, 9.39, 14.52], [3.6, 3.34, 14.76], [6.5, 5.64, 14.9], [8.14, 5.63, 15.98], [-6.37, 6.74, 15.98], [3.97, 5.64, 17.07], [-1.84, 9.0, 17.2], [4.26, 3.73, 17.45], [-4.74, 6.84, 18.17], [0.92, 1.12, 18.69], [-1.68, 10.21, 19.55], [3.98, 4.47, 20.03], [-5.03, 7.52, 20.83], [-1.79, 7.99, 20.96], [-4.72, 5.6, 21.2], [-3.14, 5.49, 22.38], [5.54, 4.59, 22.19], [-7.32, 5.66, 23.23], [-4.33, 7.87, 23.44], [1.69, 1.91, 23.68], [-1.66, 10.07, 24.26], [4.28, 4.62, 25.01], [0.7, 4.36, 7.2], [-2.62, 4.28, 7.52], [-2.89, 1.95, 8.36], [0.33, 2.32, 8.58], [6.15, 5.69, 8.53], [7.81, 5.61, 9.66], [-0.94, 4.57, 9.69], [3.6, 5.65, 10.78], [-2.22, 2.31, 10.96], [0.96, 1.92, 11.18], [0.69, 4.48, 11.88], [-2.36, 4.55, 12.42], [6.65, 6.78, 13.28], [3.6, 6.84, 13.79], [0.4, 3.73, 14.52], [-2.2, 3.34, 14.76], [0.69, 5.64, 14.9], [2.33, 5.63, 15.98], [5.23, 6.74, 15.98], [-1.83, 5.64, 17.07], [1.06, 3.34, 17.2], [-1.54, 3.73, 17.45], [6.87, 6.84, 18.17], [3.82, 6.78, 18.69], [1.23, 4.55, 19.55], [-1.82, 4.47, 20.06], [-2.1, 1.95, 20.74], [1.11, 2.3, 20.9], [6.82, 5.71, 21.13], [8.47, 5.68, 22.17], [-0.19, 4.72, 22.29], [4.37, 5.73, 23.39], [-1.2, 2.37, 23.38], [5.11, 7.47, 23.75], [1.57, 4.43, 24.22], [-1.57, 4.79, 25.14], [-4.73, 4.43, 43.2], [-0.64, 4.43, 43.19], [-2.69, 7.18, 42.69], [1.67, 3.78, 42.58], [-0.6, 6.45, 42.35], [-4.77, 6.45, 42.36], [-2.69, 3.75, 42.22], [-7.04, 6.02, 42.21], [3.15, 2.54, 41.14], [0.18, 2.55, 41.14], [-4.27, 5.55, 40.5], [-1.09, 5.56, 40.49], [-2.68, 8.7, 39.78], [-7.04, 6.74, 39.71], [-0.52, 9.39, 39.37], [3.85, 3.73, 39.37], [-2.69, 6.46, 39.0], [1.67, 10.1, 39.07], [-5.5, 7.66, 38.15], [0.14, 2.01, 38.14], [-4.21, 4.85, 37.51], [-1.14, 4.82, 37.49], [-2.68, 7.3, 36.65], [1.66, 3.62, 36.63], [-0.51, 6.59, 36.29], [-4.87, 6.58, 36.3], [-2.69, 3.88, 35.96], [-7.04, 5.87, 35.94], [3.19, 2.66, 35.09], [0.12, 2.68, 35.09], [-4.24, 5.51, 34.44], [-1.16, 5.49, 34.45], [-2.69, 8.7, 33.59], [-7.04, 6.71, 33.57], [-0.51, 9.42, 33.24], [3.84, 3.75, 33.24], [-2.69, 6.45, 32.91], [1.67, 10.13, 32.88], [-5.5, 7.66, 32.04], [0.14, 2.01, 32.03], [-4.21, 4.85, 31.4], [-1.14, 4.82, 31.38], [-2.63, 7.31, 30.54], [1.65, 3.49, 30.49], [-0.49, 6.57, 30.22], [-4.87, 6.57, 30.11], [-2.61, 3.84, 29.89], [-7.05, 6.0, 30.14], [3.58, 2.87, 29.1], [-0.23, 2.85, 29.1], [-3.89, 5.48, 28.42], [-0.86, 5.53, 28.2], [-2.55, 8.9, 27.12], [1.53, 1.04, 26.14], [-0.24, 9.53, 27.31], [3.88, 3.53, 27.01], [-2.32, 6.62, 26.79], [-7.01, 4.89, 27.49], [-4.78, 7.11, 25.89], [-0.79, 1.67, 25.86], [3.97, 4.43, 43.2], [-0.64, 10.1, 43.19], [6.02, 7.18, 42.69], [1.67, 9.44, 42.58], [-0.6, 0.79, 42.35], [3.94, 6.45, 42.36], [-2.69, 9.42, 42.22], [1.67, 6.02, 42.21], [3.15, 8.21, 41.14], [0.18, 8.21, 41.14], [4.43, 5.55, 40.5], [7.62, 5.56, 40.49], [-2.68, 3.04, 39.78], [1.67, 6.74, 39.71], [-0.52, 3.73, 39.37], [-4.85, 3.73, 39.37], [6.02, 6.46, 39.0], [1.67, 4.44, 39.07], [3.21, 7.66, 38.15], [0.14, 7.68, 38.14], [4.49, 4.85, 37.51], [-1.14, 10.49, 37.49], [6.02, 7.3, 36.65], [1.66, 9.29, 36.63], [-0.51, 0.92, 36.29], [3.84, 6.58, 36.3], [-2.69, 9.55, 35.96], [1.66, 5.87, 35.94], [3.19, 8.33, 35.09], [0.12, 8.34, 35.09], [4.47, 5.51, 34.44], [7.54, 5.49, 34.45], [-2.69, 3.03, 33.59], [1.67, 6.71, 33.57], [-0.51, 3.75, 33.24], [-4.86, 3.75, 33.24], [6.01, 6.45, 32.91], [1.67, 4.47, 32.88], [3.21, 7.66, 32.04], [0.14, 7.68, 32.03], [4.49, 4.85, 31.4], [-1.14, 10.49, 31.38], [5.95, 7.26, 30.54], [1.6, 9.42, 30.6], [-0.53, 0.89, 30.07], [3.8, 6.55, 30.23], [-2.73, 9.52, 29.81], [1.65, 5.79, 29.87], [3.09, 8.32, 29.12], [0.01, 8.43, 29.09], [4.09, 5.56, 28.1], [7.27, 5.47, 28.32], [-2.9, 3.08, 27.43], [1.68, 6.48, 27.58], [-0.68, 3.58, 27.07], [-5.11, 3.87, 27.52], [5.56, 6.64, 26.69], [1.58, 3.92, 26.71], [3.19, 7.82, 26.14], [0.1, 7.57, 26.24]], "relaxed_positions_A": [[-5.1, 4.36, 7.2], [0.28, 9.94, 7.52], [0.01, 7.61, 8.36], [3.23, 7.99, 8.58], [0.35, 5.69, 8.53], [2.01, 5.61, 9.66], [-6.74, 4.57, 9.69], [-2.2, 5.65, 10.78], [0.68, 7.97, 10.96], [3.86, 7.58, 11.18], [-5.11, 4.48, 11.88], [0.54, 10.21, 12.42], [0.85, 6.78, 13.28], [-2.2, 6.84, 13.79], [-5.4, 3.73, 14.52], [0.7, 9.0, 14.76], [-5.11, 5.64, 14.9], [-3.47, 5.63, 15.98], [-0.57, 6.74, 15.98], [-7.63, 5.64, 17.07], [-4.74, 3.34, 17.2], [1.36, 9.39, 17.45], [1.06, 6.84, 18.17], [-1.98, 6.78, 18.69], [-4.58, 4.55, 19.55], [1.09, 10.12, 20.09], [0.8, 7.62, 20.72], [3.95, 7.96, 21.07], [1.09, 5.76, 21.19], [2.74, 5.79, 22.29], [-5.96, 4.54, 22.37], [-1.45, 5.79, 23.44], [1.34, 8.05, 24.07], [-1.41, 7.72, 23.55], [-4.17, 4.17, 24.38], [0.84, 10.43, 24.88], [6.51, 4.36, 7.2], [3.18, 4.28, 7.52], [2.92, 1.95, 8.36], [-2.57, 7.99, 8.58], [-5.45, 5.69, 8.53], [-3.8, 5.61, 9.66], [4.86, 4.57, 9.69], [-8.0, 5.65, 10.78], [-5.12, 7.97, 10.96], [-1.95, 7.58, 11.18], [6.49, 4.48, 11.88], [3.44, 4.55, 12.42], [-4.96, 6.78, 13.28], [0.7, 1.18, 13.79], [-2.5, 9.39, 14.52], [3.6, 3.34, 14.76], [6.5, 5.64, 14.9], [8.14, 5.63, 15.98], [-6.37, 6.74, 15.98], [3.97, 5.64, 17.07], [-1.84, 9.0, 17.2], [4.26, 3.73, 17.45], [-4.74, 6.84, 18.17], [0.92, 1.12, 18.69], [-1.68, 10.21, 19.55], [3.98, 4.48, 20.05], [-5.02, 7.53, 20.81], [-1.78, 8.0, 20.98], [-4.72, 5.62, 21.2], [-3.13, 5.5, 22.37], [5.57, 4.6, 22.2], [-7.31, 5.67, 23.23], [-4.35, 7.89, 23.45], [1.69, 1.93, 23.67], [-1.66, 10.05, 24.3], [4.26, 4.62, 25.0], [0.7, 4.36, 7.2], [-2.62, 4.28, 7.52], [-2.89, 1.95, 8.36], [0.33, 2.32, 8.58], [6.15, 5.69, 8.53], [7.81, 5.61, 9.66], [-0.94, 4.57, 9.69], [3.6, 5.65, 10.78], [-2.22, 2.31, 10.96], [0.96, 1.92, 11.18], [0.69, 4.48, 11.88], [-2.36, 4.55, 12.42], [6.65, 6.78, 13.28], [3.6, 6.84, 13.79], [0.4, 3.73, 14.52], [-2.2, 3.34, 14.76], [0.69, 5.64, 14.9], [2.33, 5.63, 15.98], [5.23, 6.74, 15.98], [-1.83, 5.64, 17.07], [1.06, 3.34, 17.2], [-1.54, 3.73, 17.45], [6.87, 6.84, 18.17], [3.82, 6.78, 18.69], [1.23, 4.55, 19.55], [-1.82, 4.49, 20.08], [-2.1, 1.96, 20.71], [1.1, 2.31, 20.92], [6.83, 5.72, 21.13], [8.49, 5.73, 22.14], [-0.19, 4.72, 22.29], [4.38, 5.75, 23.4], [-1.21, 2.37, 23.4], [5.06, 7.53, 23.66], [1.57, 4.45, 24.24], [-1.57, 4.78, 25.14], [-4.73, 4.43, 43.22], [-0.64, 4.43, 43.21], [-2.68, 7.18, 42.71], [1.67, 3.78, 42.59], [-0.6, 6.45, 42.37], [-4.77, 6.45, 42.37], [-2.68, 3.75, 42.24], [-7.03, 6.02, 42.23], [3.16, 2.54, 41.16], [0.18, 2.54, 41.16], [-4.27, 5.55, 40.51], [-1.08, 5.56, 40.5], [-2.68, 8.7, 39.79], [-7.04, 6.74, 39.73], [-0.52, 9.39, 39.39], [3.86, 3.72, 39.39], [-2.68, 6.46, 39.02], [1.67, 10.1, 39.09], [-5.49, 7.66, 38.17], [0.14, 2.01, 38.16], [-4.21, 4.84, 37.53], [-1.13, 4.82, 37.51], [-2.68, 7.3, 36.67], [1.66, 3.62, 36.64], [-0.51, 6.58, 36.31], [-4.86, 6.58, 36.31], [-2.68, 3.88, 35.98], [-7.04, 5.86, 35.96], [3.2, 2.66, 35.1], [0.12, 2.67, 35.11], [-4.23, 5.51, 34.46], [-1.16, 5.49, 34.47], [-2.69, 8.69, 33.61], [-7.04, 6.71, 33.59], [-0.51, 9.41, 33.26], [3.84, 3.75, 33.26], [-2.69, 6.45, 32.92], [1.67, 10.13, 32.9], [-5.49, 7.66, 32.05], [0.14, 2.01, 32.04], [-4.21, 4.84, 31.41], [-1.13, 4.82, 31.4], [-2.62, 7.31, 30.53], [1.66, 3.48, 30.52], [-0.49, 6.57, 30.24], [-4.86, 6.57, 30.12], [-2.61, 3.84, 29.92], [-7.04, 6.0, 30.13], [3.59, 2.86, 29.1], [-0.22, 2.84, 29.11], [-3.88, 5.48, 28.43], [-0.83, 5.53, 28.2], [-2.55, 8.92, 27.06], [1.53, 1.03, 26.15], [-0.24, 9.53, 27.33], [3.88, 3.53, 27.03], [-2.3, 6.61, 26.81], [-7.0, 4.87, 27.47], [-4.78, 7.09, 25.88], [-0.79, 1.66, 25.86], [3.98, 4.43, 43.22], [-0.64, 10.1, 43.21], [6.02, 7.18, 42.71], [1.67, 9.44, 42.59], [-0.6, 0.79, 42.37], [3.94, 6.45, 42.37], [-2.68, 9.42, 42.24], [1.67, 6.02, 42.23], [3.16, 8.21, 41.16], [0.18, 8.21, 41.16], [4.44, 5.55, 40.51], [7.62, 5.56, 40.5], [-2.68, 3.03, 39.79], [1.67, 6.74, 39.73], [-0.52, 3.72, 39.39], [-4.85, 3.72, 39.39], [6.02, 6.46, 39.02], [1.67, 4.43, 39.09], [3.21, 7.66, 38.17], [0.14, 7.68, 38.16], [4.5, 4.84, 37.53], [-1.13, 10.48, 37.51], [6.02, 7.3, 36.67], [1.66, 9.28, 36.64], [-0.51, 0.92, 36.31], [3.84, 6.58, 36.31], [-2.68, 9.54, 35.98], [1.66, 5.86, 35.96], [3.2, 8.32, 35.1], [0.12, 8.34, 35.11], [4.47, 5.51, 34.46], [7.55, 5.49, 34.47], [-2.69, 3.03, 33.61], [1.67, 6.71, 33.59], [-0.51, 3.75, 33.26], [-4.86, 3.75, 33.26], [6.02, 6.45, 32.92], [1.67, 4.47, 32.9], [3.21, 7.66, 32.05], [0.14, 7.68, 32.04], [4.5, 4.84, 31.41], [-1.13, 10.48, 31.4], [5.95, 7.25, 30.52], [1.6, 9.41, 30.62], [-0.51, 0.89, 30.09], [3.8, 6.55, 30.25], [-2.72, 9.52, 29.85], [1.65, 5.79, 29.88], [3.12, 8.32, 29.13], [0.01, 8.41, 29.1], [4.09, 5.55, 28.11], [7.28, 5.48, 28.33], [-2.88, 3.08, 27.43], [1.69, 6.49, 27.6], [-0.67, 3.58, 27.1], [-5.09, 3.87, 27.53], [5.59, 6.62, 26.75], [1.59, 3.88, 26.7], [3.19, 7.85, 26.13], [0.09, 7.58, 26.24]], "largest_force_eV_per_A": 0.042}, "notes_on_the_results": {"warnings": ["The joined cell has rearranged, moving an atom of La in LaYO₃ by 1.3 Å, and another search could end elsewhere."]}, "run_times": ["structure search with the learned potential PET-MAD and D3 (228 atoms): 480 s on 16 vCPUs (Intel Xeon).", "r²SCAN+rVV10 potentials and edges of a bulk crystal in our DFT code, 2 runs (20 to 24 atoms): 8 to 14 s each on 16 vCPUs (AMD EPYC).", "HSE06 band edges of a bulk crystal in our DFT code, 2 runs (20 to 24 atoms): 9 to 29 s each on 60 vCPUs (AMD EPYC).", "r²SCAN+rVV10 relaxation of a slab in our DFT code, 3 runs (108 to 228 atoms): 57 to 993 s each on 16 vCPUs (AMD EPYC, Intel Xeon).", "r²SCAN+rVV10 single point of a slab in our DFT code, 3 runs (108 to 228 atoms): 38 to 255 s each on 16 vCPUs (Intel Xeon)."]}